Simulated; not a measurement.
{"material": "Pm-3m KHgF₃(110) on Imma Zn₂SnO₄(100) [spinel (110)]", "family": "junctions of semiconductors and insulators", "design": {"substrate": "Zn2SnO4", "film": "KHgF3", "fit": 1}, "method": "One abrupt interface between two stoichiometric slabs in vacuum, at 0 K, with the film strained to the substrate. Indices are on the axes of each space group's standard setting. Each crystal was relaxed beforehand in r²SCAN+rVV10 in VASP. The learned potential PET-MAD ranked its faces and endings, and with D3 chose the arrangement, and but for magnetic metals and some other magnets set the film's thinning and inner displacements and each slab's far face, which DFT holds as they are. r²SCAN+rVV10 in our DFT code (PAW, 480 eV, dipole correction) relaxed up to 6 Å on each side of the interface, and the same atoms of each slab alone, for up to three pairs of endings. The values are those of the pair with the highest work of separation less the cost of its two cuts, which is the potential's less what the bare slabs gain in DFT. Band edges are those of the unstrained bulk crystals in HSE06, plus any spin–orbit shift from r²SCAN in VASP, lined up by the atoms' potentials in each slab's middle, and followed to the interface along any field there.", "check_against_measurements": {"summary": "The valence offsets were compared with published measurements on 103 pairs, whatever face was measured, and the conduction offsets on 40, many of them derived from measured gaps. They were 0.91 and 0.93 eV off (root mean square). Half of the valence offsets were within 0.38 eV, but 19 missed by over 1 eV, and the worst by 3.9 eV. Sorted afterwards, those with a face that is said to be made neutral by a partly filled plane, or with a warning of a field, did no better than predicting no change, and those with a gap of over 6 eV were about 1.2 eV off. The work and the dipole are unchecked. About a fifth of the library was added after this comparison: most of its magnets, ordered alloys and semimetals, every crystal of over 24 atoms, and those with Pr, Nd or a noble gas.", "properties": {"valence offset": {"bar": "missed, with a mean error in a change of 0.92 eV, against a bar of 0.35 and 1.76 for predicting no change", "least_change_taken_as_resolved": "0.95 eV"}, "conduction offset": {"bar": "missed, with a mean error in a change of 0.70 eV, against a bar of 0.35 and 1.42 for predicting no change", "least_change_taken_as_resolved": "0.95 eV"}}}, "known_limit": "Our DFT code often warns that a k-mesh, which is shifted off Γ, lacks the crystal's symmetry. For 107 bulk crystals with that warning, the HSE06 gaps were within 0.1 eV of VASP's. Its effect on the slabs is untested.", "warnings": ["Zn₂SnO₄ is a small ordered cell, which stands for a crystal whose mixed atoms are usually disordered. Its gap and band edges may differ from a random one's by a few tenths of an eV.", "Nothing tests how far the two crystals would react in time, or whether this interface could be grown. Other faces, endings or oxygen contents can give very different values."], "caution": "Some of these results are doubtful; see the notes after them.", "substrate": {"formula": "Zn2SnO4", "space_group": "Imma", "lattice_lengths_A": [5.984, 6.236, 8.66], "face": "(100)", "cells_in_the_ending": 1, "outer_planes_before_relaxing": "ZnO₂, Zn₂Sn₂O₄ at 1.5 Å, Zn₂O₄ at 3.0 Å (the cut goes through a plane of Zn₂O₄, and leaves it partly filled, with ZnO₂)", "on_the_relaxed_bare_face": "each element's outermost atom lies at a depth of 0.0 Å for O, 0.2 Å for Zn and 1.3 Å for Sn", "hse06_gap_eV": 2.82, "r2scan_rvv10_gap_without_spin_orbit_coupling_eV": 1.53, "spin_orbit_coupling_included": true, "bare_ionisation_energy_eV": 7.38, "bare_electron_affinity_eV": 4.56}, "film": {"formula": "KHgF3", "space_group": "Pm-3m", "lattice_lengths_A": [4.51, 4.51, 4.51], "face": "(110)", "cells_in_the_ending": 1, "outer_planes_before_relaxing": "F, KHgF at 1.6 Å (the cut goes through a plane of F₂, and leaves it partly filled, with F)", "on_the_relaxed_bare_face": "each element's outermost atom lies at a depth of 0.0 Å for F, 0.5 Å for K and 1.1 Å for Hg", "note": "The lattice lengths are the unstrained crystal's, and the bare levels the strained film's.", "hse06_gap_eV": 2.17, "r2scan_rvv10_gap_without_spin_orbit_coupling_eV": 1.03, "spin_orbit_coupling_included": true, "bare_ionisation_energy_eV": 7.5, "bare_electron_affinity_eV": 5.34}, "fit": "2 cells of KHgF₃(110) on 1 of Zn₂SnO₄(100), with [1-10] along [010], in 54.0 Å² and 182 atoms; the film is strained by −2.2% and −4.0% in the plane and +4.0% along its normal", "values": {"valence_offset_eV": 0.37, "conduction_offset_eV": -0.28, "work_of_separation_J_per_m2": 1.71, "shortest_distance_across_A": 1.89, "interface_dipole_eV": 0.5, "alignment": "straddling (type I), with the lower conduction edge in KHgF₃ and the higher valence edge in KHgF₃"}, "standard_errors": {}, "definitions": {"valence_offset_eV": "The film's valence edge less the substrate's.", "conduction_offset_eV": "The film's conduction edge less the substrate's.", "work_of_separation_J_per_m2": "The energy to part the interface into two relaxed slabs, with the film still strained.", "shortest_distance_across_A": "The shortest distance between an atom of the substrate and one of the film.", "interface_dipole_eV": "How far joining raises the film's levels against the substrate's, from where a common vacuum level puts them."}, "search": ["the learned potential PET-MAD, with D3's dispersion, relaxed 30 placings of 2 pairs of endings, and has a work of separation of 1.71 J/m² for this one", "Zn₂SnO₄ ends, before relaxing and in one cell of its face, in ZnO₂, Zn₂Sn₂O₄ at 1.5 Å, Zn₂O₄ at 3.0 Å (the cut goes through a plane of Zn₂O₄, and leaves it partly filled, with ZnO₂)", "KHgF₃ ends, before relaxing and in one cell of its face, in F, KHgF at 1.6 Å (the cut goes through a plane of F₂, and leaves it partly filled, with F)", "Zn₂SnO₄'s indices are on its ordered cell's axes, and its (100) is the (110) face of its parent spinel"], "other_endings": ["in the same DFT with Zn₂SnO₄ ending in ZnSnO₂, Zn₂O₄ at 1.5 Å, Zn₂Sn₂O₄ at 3.0 Å (the cut goes through a plane of Zn₂Sn₂O₄, and leaves it partly filled, with ZnSnO₂), which ranks 0.41 J/m² behind: valence offset −0.37 eV, conduction offset −1.02 eV, dipole −0.50 eV and work of separation 1.43 J/m², with a bare ionisation energy of 7.63 eV for Zn₂SnO₄ and F–Zn nearest across (its joined cell's furthest atom, of F, moved 1.62 Å; less sure, for a rearranged joined cell, a rearranged bare slab, the start of a reaction or of mixing and a slab that may have changed form)"], "bonding": "shortest distance across 1.89 Å (F–Zn, the film's atom first); contacts within 1.17 times their covalent radii and 0.7 Å of both atoms' shortest: F–Zn 7.4 per nm² at 1.89–1.98 Å, Hg–O 3.7 per nm² at 2.11–2.14 Å, K–O 1.9 per nm² at 2.50 Å", "structure": {"cell_A": [[6.236, 0.0, 0.0], [0.0, 8.66, 0.0], [0.0, 0.0, 60.48]], "symbols": "Zn O O Zn Zn Sn Sn O O O O O O Zn Zn O O Zn Zn Sn Sn O O O O O O Zn Zn O O Zn Zn Sn Sn O O O O O O Zn Zn O O Zn Zn Sn Sn O O O O O O Zn Zn O O Zn Zn Sn Sn O O O O O O Zn Zn O O Zn Zn Sn Sn O O O O O O Zn Zn O O Zn Zn Sn Sn O O O O O O Zn Zn O O Zn Zn Sn Sn O O O O O O Zn F K Hg F F F K Hg F F F K Hg F F F K Hg F F F K Hg F F F K Hg F F F K Hg F F F K Hg F F F K Hg F F F K Hg F F F K Hg F F F K Hg F F F K Hg F F F K Hg F F", "substrate_atoms": 112, "positions_from_the_learned_potential_A": [[4.68, 6.55, 7.66], [4.68, 8.45, 7.46], [1.56, 8.48, 7.5], [1.56, 5.75, 9.25], [4.68, 2.84, 9.32], [0.04, 0.07, 8.73], [3.08, 0.07, 8.73], [0.08, 2.07, 8.97], [6.12, 6.5, 8.88], [3.04, 2.07, 8.96], [3.23, 6.5, 8.88], [1.56, 8.6, 10.25], [4.68, 8.62, 10.21], [1.56, 2.14, 10.32], [4.68, 6.6, 10.48], [1.56, 4.32, 10.54], [4.68, 4.37, 10.54], [4.68, 1.17, 11.85], [1.56, 7.49, 11.88], [3.12, 4.32, 11.93], [6.23, 4.32, 11.93], [3.21, 6.37, 11.91], [3.02, 2.28, 11.91], [6.14, 6.37, 11.91], [0.1, 2.28, 11.91], [4.68, 4.34, 13.31], [1.56, 4.32, 13.31], [4.68, 6.49, 13.41], [1.56, 2.16, 13.41], [4.68, 8.65, 13.51], [1.56, 0.01, 13.51], [1.56, 5.55, 14.9], [4.68, 3.11, 14.9], [0.0, 0.0, 14.9], [3.12, 0.0, 14.9], [0.11, 2.04, 14.9], [6.13, 6.62, 14.9], [3.01, 2.04, 14.9], [3.22, 6.62, 14.9], [1.56, 0.01, 16.3], [4.68, 8.65, 16.3], [1.56, 2.16, 16.4], [4.68, 6.49, 16.4], [1.56, 4.32, 16.5], [4.68, 4.34, 16.5], [4.68, 1.22, 17.9], [1.56, 7.44, 17.9], [3.12, 4.33, 17.9], [0.0, 4.33, 17.9], [3.22, 6.37, 17.9], [3.01, 2.29, 17.9], [6.13, 6.37, 17.9], [0.11, 2.29, 17.9], [4.68, 4.34, 19.3], [1.56, 4.32, 19.3], [4.68, 6.49, 19.39], [1.56, 2.16, 19.39], [4.68, 8.65, 19.49], [1.56, 0.01, 19.49], [1.56, 5.55, 20.89], [4.68, 3.11, 20.89], [0.0, 0.0, 20.89], [3.12, 0.0, 20.89], [0.11, 2.04, 20.89], [6.13, 6.62, 20.89], [3.01, 2.04, 20.89], [3.22, 6.62, 20.89], [1.56, 0.01, 22.29], [4.68, 8.65, 22.29], [1.56, 2.16, 22.38], [4.68, 6.49, 22.38], [1.56, 4.32, 22.48], [4.68, 4.34, 22.48], [4.68, 1.22, 23.88], [1.56, 7.44, 23.88], [3.12, 4.33, 23.88], [0.0, 4.33, 23.88], [3.22, 6.37, 23.88], [3.01, 2.29, 23.88], [6.13, 6.37, 23.88], [0.11, 2.29, 23.88], [4.68, 4.34, 25.28], [1.56, 4.32, 25.28], [4.68, 6.49, 25.38], [1.56, 2.16, 25.38], [4.68, 8.65, 25.47], [1.56, 0.01, 25.47], [1.56, 5.56, 26.87], [4.68, 3.13, 26.89], [0.0, 8.65, 26.87], [3.12, 8.66, 26.86], [0.09, 2.04, 26.85], [6.11, 6.62, 26.92], [3.03, 2.04, 26.85], [3.22, 6.62, 26.87], [1.56, 0.02, 28.25], [4.67, 8.64, 28.26], [1.56, 2.24, 28.29], [4.65, 6.52, 28.45], [1.54, 4.35, 28.45], [4.69, 4.35, 28.51], [4.64, 1.26, 29.76], [1.65, 7.38, 29.77], [3.11, 4.34, 29.92], [0.0, 4.31, 29.89], [3.26, 6.35, 29.89], [2.99, 2.29, 29.81], [6.16, 6.4, 30.0], [0.07, 2.26, 29.79], [4.7, 4.19, 31.33], [1.54, 4.21, 31.17], [1.51, 1.95, 31.14], [0.05, 2.87, 53.02], [1.19, 0.7, 52.17], [4.31, 2.86, 52.26], [3.73, 0.7, 52.68], [2.44, 2.86, 51.09], [5.3, 2.84, 50.1], [4.23, 0.69, 48.77], [1.13, 2.86, 49.16], [1.59, 0.7, 49.17], [5.87, 2.86, 47.42], [2.75, 2.86, 47.42], [1.19, 0.7, 45.77], [4.31, 2.86, 45.77], [4.31, 0.7, 45.77], [2.75, 2.86, 44.11], [5.87, 2.86, 44.11], [4.31, 0.7, 42.45], [1.19, 2.86, 42.45], [1.19, 0.7, 42.45], [5.87, 2.86, 40.79], [2.75, 2.86, 40.79], [1.19, 0.7, 39.13], [4.31, 2.86, 39.13], [4.31, 0.7, 39.13], [2.75, 2.86, 37.48], [5.87, 2.86, 37.48], [4.22, 0.89, 36.44], [1.16, 2.8, 35.64], [1.58, 0.63, 35.99], [5.27, 1.15, 34.17], [3.3, 2.95, 34.7], [2.81, 0.23, 33.5], [5.03, 2.76, 32.87], [4.52, 0.4, 31.48], [1.28, 2.19, 33.0], [0.05, 7.2, 53.02], [1.19, 5.03, 52.17], [4.31, 7.19, 52.26], [3.73, 5.03, 52.68], [2.44, 7.19, 51.09], [5.3, 7.17, 50.1], [4.23, 5.02, 48.77], [1.13, 7.19, 49.16], [1.59, 5.03, 49.17], [5.87, 7.19, 47.42], [2.75, 7.19, 47.42], [1.19, 5.03, 45.77], [4.31, 7.19, 45.77], [4.31, 5.03, 45.77], [2.75, 7.19, 44.11], [5.87, 7.19, 44.11], [4.31, 5.03, 42.45], [1.19, 7.19, 42.45], [1.19, 5.03, 42.45], [5.87, 7.19, 40.79], [2.75, 7.19, 40.79], [1.19, 5.03, 39.13], [4.31, 7.19, 39.13], [4.31, 5.03, 39.13], [2.75, 7.19, 37.48], [5.87, 7.19, 37.48], [4.31, 4.9, 36.3], [1.07, 7.1, 35.78], [1.65, 5.04, 36.29], [0.89, 7.1, 33.62], [4.16, 6.68, 33.68], [2.2, 4.91, 33.48], [5.29, 6.8, 31.92], [6.07, 4.17, 34.49], [1.49, 8.63, 31.23]], "relaxed_positions_A": [[4.68, 6.55, 7.66], [4.68, 8.45, 7.46], [1.56, 8.48, 7.5], [1.56, 5.75, 9.25], [4.68, 2.84, 9.32], [0.04, 0.07, 8.73], [3.08, 0.07, 8.73], [0.08, 2.07, 8.97], [6.12, 6.5, 8.88], [3.04, 2.07, 8.96], [3.23, 6.5, 8.88], [1.56, 8.6, 10.25], [4.68, 8.62, 10.21], [1.56, 2.14, 10.32], [4.68, 6.6, 10.48], [1.56, 4.32, 10.54], [4.68, 4.37, 10.54], [4.68, 1.17, 11.85], [1.56, 7.49, 11.88], [3.12, 4.32, 11.93], [6.23, 4.32, 11.93], [3.21, 6.37, 11.91], [3.02, 2.28, 11.91], [6.14, 6.37, 11.91], [0.1, 2.28, 11.91], [4.68, 4.34, 13.31], [1.56, 4.32, 13.31], [4.68, 6.49, 13.41], [1.56, 2.16, 13.41], [4.68, 8.65, 13.51], [1.56, 0.01, 13.51], [1.56, 5.55, 14.9], [4.68, 3.11, 14.9], [0.0, 0.0, 14.9], [3.12, 0.0, 14.9], [0.11, 2.04, 14.9], [6.13, 6.62, 14.9], [3.01, 2.04, 14.9], [3.22, 6.62, 14.9], [1.56, 0.01, 16.3], [4.68, 8.65, 16.3], [1.56, 2.16, 16.4], [4.68, 6.49, 16.4], [1.56, 4.32, 16.5], [4.68, 4.34, 16.5], [4.68, 1.22, 17.9], [1.56, 7.44, 17.9], [3.12, 4.33, 17.9], [0.0, 4.33, 17.9], [3.22, 6.37, 17.9], [3.01, 2.29, 17.9], [6.13, 6.37, 17.9], [0.11, 2.29, 17.9], [4.68, 4.34, 19.3], [1.56, 4.32, 19.3], [4.68, 6.49, 19.39], [1.56, 2.16, 19.39], [4.68, 8.65, 19.49], [1.56, 0.01, 19.49], [1.56, 5.55, 20.89], [4.68, 3.11, 20.89], [0.0, 0.0, 20.89], [3.12, 0.0, 20.89], [0.11, 2.04, 20.89], [6.13, 6.62, 20.89], [3.01, 2.04, 20.89], [3.22, 6.62, 20.89], [1.56, 0.01, 22.29], [4.68, 8.65, 22.29], [1.56, 2.16, 22.38], [4.68, 6.49, 22.38], [1.56, 4.32, 22.48], [4.68, 4.34, 22.48], [4.68, 1.22, 23.88], [1.56, 7.44, 23.88], [3.12, 4.33, 23.88], [0.0, 4.33, 23.88], [3.22, 6.37, 23.88], [3.01, 2.29, 23.88], [6.13, 6.37, 23.88], [0.11, 2.29, 23.88], [4.68, 4.34, 25.28], [1.56, 4.32, 25.28], [4.68, 6.49, 25.38], [1.56, 2.16, 25.38], [4.68, 8.65, 25.47], [1.56, 0.01, 25.47], [1.56, 5.56, 26.87], [4.68, 3.14, 26.89], [-0.0, 8.65, 26.87], [3.12, 8.66, 26.86], [0.09, 2.04, 26.85], [6.11, 6.62, 26.92], [3.03, 2.04, 26.86], [3.22, 6.63, 26.87], [1.57, 0.02, 28.24], [4.67, 8.63, 28.26], [1.56, 2.24, 28.29], [4.65, 6.52, 28.45], [1.54, 4.35, 28.45], [4.68, 4.36, 28.51], [4.64, 1.26, 29.75], [1.65, 7.38, 29.75], [3.1, 4.35, 29.92], [-0.0, 4.32, 29.89], [3.25, 6.35, 29.9], [2.99, 2.29, 29.82], [6.17, 6.4, 29.99], [0.07, 2.27, 29.8], [4.69, 4.2, 31.33], [1.53, 4.21, 31.18], [1.51, 1.94, 31.14], [0.05, 2.86, 52.99], [1.19, 0.69, 52.14], [4.31, 2.85, 52.23], [3.73, 0.69, 52.64], [2.44, 2.85, 51.05], [5.3, 2.83, 50.06], [4.23, 0.68, 48.73], [1.13, 2.85, 49.13], [1.59, 0.69, 49.14], [5.87, 2.85, 47.39], [2.75, 2.85, 47.39], [1.19, 0.69, 45.73], [4.31, 2.85, 45.73], [4.31, 0.69, 45.73], [2.75, 2.85, 44.07], [5.87, 2.85, 44.07], [4.31, 0.69, 42.41], [1.19, 2.85, 42.41], [1.19, 0.69, 42.41], [5.87, 2.85, 40.75], [2.75, 2.85, 40.75], [1.19, 0.69, 39.1], [4.31, 2.85, 39.1], [4.31, 0.69, 39.1], [2.75, 2.85, 37.44], [5.87, 2.85, 37.44], [4.23, 0.89, 36.41], [1.17, 2.8, 35.61], [1.6, 0.63, 35.97], [5.28, 1.17, 34.14], [3.32, 2.95, 34.69], [2.81, 0.22, 33.48], [5.02, 2.76, 32.84], [4.51, 0.39, 31.47], [1.3, 2.19, 33.0], [0.05, 7.19, 52.99], [1.19, 5.02, 52.14], [4.31, 7.18, 52.23], [3.73, 5.02, 52.64], [2.44, 7.18, 51.05], [5.3, 7.16, 50.06], [4.23, 5.01, 48.73], [1.13, 7.18, 49.13], [1.59, 5.02, 49.14], [5.87, 7.18, 47.39], [2.75, 7.18, 47.39], [1.19, 5.02, 45.73], [4.31, 7.18, 45.73], [4.31, 5.02, 45.73], [2.75, 7.18, 44.07], [5.87, 7.18, 44.07], [4.31, 5.02, 42.41], [1.19, 7.18, 42.41], [1.19, 5.02, 42.41], [5.87, 7.18, 40.75], [2.75, 7.18, 40.75], [1.19, 5.02, 39.1], [4.31, 7.18, 39.1], [4.31, 5.02, 39.1], [2.75, 7.18, 37.44], [5.87, 7.18, 37.44], [4.31, 4.88, 36.28], [1.09, 7.09, 35.77], [1.65, 5.03, 36.28], [0.9, 7.1, 33.62], [4.19, 6.68, 33.69], [2.22, 4.92, 33.47], [5.33, 6.81, 31.92], [6.08, 4.17, 34.47], [1.47, 8.62, 31.23]], "largest_force_eV_per_A": 0.04}, "notes_on_the_results": {"warnings": ["Zn₂SnO₄'s bare levels, and so the dipole, are those of its partly filled plane, and may be far from a real surface's. So may the line-up, where the crystals hardly bond.", "KHgF₃'s bare levels, and so the dipole, are those of its partly filled plane, and may be far from a real surface's. So may the line-up, where the crystals hardly bond.", "The joined cell has rearranged, moving an atom of F in KHgF₃ by 2.8 Å, and another search could end elsewhere.", "The crystals have begun to react or mix, and the values include that. These atoms have lost at least half of their shortest bonds to their own crystal, and are bonded to the other: 1 F of KHgF₃ (from Hg to Zn).", "Alone, the slab of KHgF₃ has rearranged, moving an atom of F by 2.9 Å. Its bare levels are that slab's, and the work is measured against it.", "In the joined cell, through much of the slab of KHgF₃, some distances between neighbours have changed by about 0.6 Å beyond any strain, so it may no longer have the structure that is named."]}, "run_times": ["structure search with the learned potential PET-MAD and D3 (182 atoms): 794 s on 16 vCPUs (Intel Xeon).", "r²SCAN+rVV10 potentials and edges of a bulk crystal in our DFT code, 2 runs (5 to 14 atoms): 4 to 10 s each on 16 vCPUs (AMD EPYC).", "HSE06 band edges of a bulk crystal in our DFT code, 2 runs (5 to 14 atoms): 11 to 15 s each on 16 vCPUs (AMD EPYC, Intel Xeon).", "r²SCAN+rVV10 relaxation of a slab in our DFT code, 5 runs (70 to 182 atoms): 52 to 606 s each on 16 vCPUs (AMD EPYC, Intel Xeon).", "r²SCAN+rVV10 single point of a slab in our DFT code, 5 runs (70 to 182 atoms): 58 to 597 s each on 16 vCPUs (AMD EPYC, Intel Xeon)."]}